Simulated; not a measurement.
{"formula": "FrHgPuSe3", "space_group": "Cmcm", "property": "magnetic ordering temperature, exchange couplings and magnons", "method": {"name": "r²SCAN+rVV10 fit to collinear orders' energies, with a classical Monte Carlo", "program": "The DFT code and UppASD 6.0.2", "known_error": "Our tests had too few crystals with such spins to give its error."}, "notes": ["These values belong to the calculated collinear order, which may well not be the real one, and another order would have others.", "The couplings are from the energies of collinear orders, with the relaxed crystal held. 12 runs were made, in cells of up to 24 atoms. The k-meshes have 24 to 81 points.", "The Curie–Weiss temperature is much rougher than an ordering temperature, and can have the wrong sign where couplings compete.", "With the same couplings, quantum spins S would have mean-field and Curie–Weiss temperatures (S + 1)/S times as large as these classical ones.", "The remaining notes are on the crystal's structure and ground state.", "Nearly all the compounds of Fr from which the hull is built are copies of like elements' compounds, so a missing competing phase is likelier than usual.", "A partly filled 5f shell has several states in r²SCAN, and a calculation can end in one that is up to 0.1 eV per atom above the lowest, with another gap and another ranking of the magnetic orders.", "r²SCAN puts the filled 5f levels of plutonium too high and the empty ones too low, so the real gap may be much wider than r²SCAN's.", "r²SCAN+rVV10 can choose the wrong magnetic order, or give one to a crystal that really has none."], "caution": "Some of these results are doubtful; see the notes after them.", "structure": {"cell": {"a": 4.324, "b": 16.094, "c": 11.197}, "sites": [["Fr", "4c", 0, 0.257, 0.25], ["Hg", "4c", 0, 0.5473, 0.25], ["Pu", "4a", 0, 0, 0], ["Se", "4c", 0, 0.9406, 0.25], ["Se", "8f", 0, 0.3787, 0.5436]], "relaxed_in": "r²SCAN+rVV10", "starting_structure": "a guess, made by putting other elements into another crystal's structure, with its cell estimated from like compounds, by learned potentials and a fit to DFT's volumes"}, "values": {"curie_temperature_K": null}, "ground_state": {"method": "r²SCAN+rVV10", "program": "dft", "energy_above_hull_meV_per_atom": 0, "magnetic_order": "ferromagnetic", "kind_of_order_is_decided_in_this_method": false}, "notes_on_the_results": {"notes": ["Because of the f moments of Pu, none of the figures below is given as a value.", "They are fitted to E = −Σ J e·e over pairs of unit vectors, so a positive J favours parallel spins. There are 4 couplings, out to 8.3 Å, which take in those of longer bonds. Of the couplings, 1 is too small to tell from none, and taken as none. The model lacks a coupling between spins two steps apart along a row of neighbours, at 8.6 Å, which no order in a merely doubled cell can show. The fit misses the energies by 0.05 meV per spin, where those energies span 19 meV per spin. The spins are Pu 5.0 μB, by the orders' net moments. Spin–orbit coupling is left out, and the functional describes the f moments of Pu badly, so what follows may be far from the truth.", "The chief couplings in meV, each with the first atom's number of such neighbours: Pu–Pu +5.45 (2 at 4.32 Å), +3.86 (2 at 5.60 Å), −0.07 (4 at 7.07 Å).", "All of one atom's couplings add up to: Pu +18.3 meV.", "In the model this order is stable against every small turn, so no spiral, canting or other order lies lower. But the coupling that the model lacks, two steps along a row, can turn such an order into a spiral, and usually lowers the ordering temperature. So a spiral isn't ruled out for the crystal.", "In a classical Monte Carlo (UppASD) it orders at 29 K, against 71 K in mean field. In one direction its order has next to no stiffness, since its layers or chains are hardly coupled or since couplings cancel, and a lone layer or chain of such spins never quite orders. So the Monte Carlo's figure is only an estimate: the temperature at which the order spreads across the finite sample that was simulated, or across one of its layers. Whether and where the real crystal orders would depend on its anisotropy and on quantum fluctuations, which are left out. The Curie–Weiss temperature is +71 K for these classical spins.", "Magnons, by UppASD's linear spin-wave theory without anisotropy: their band is 15 meV wide, and some spins twist almost freely, at least in one direction, so no stiffness is given for the long waves.", "The remaining notes are on the crystal's structure and ground state.", "The ground state's moments on plutonium are the spins alone, without the orbital moments that spin–orbit coupling brings. The real moments on plutonium, and their order, may be quite different, or they may vanish.", "The magnetic order is undecided, since the lowest states are too close to rank with confidence."]}, "run_times": {"this_property": ["r²SCAN+rVV10 single point, 12 runs (spin-polarised): from 85 s (12 atoms, 81 k-points) to 5.7 min (24 atoms, 40 k-points) on 16 vCPUs (Intel Xeon), summing to 35 min.", "UppASD, classical Heisenberg Monte Carlo temperature scan with the model's ground state and spin waves (2 spins and 8 couplings per cell, supercells of some thousands of spins): 24 s on 16 vCPUs (AMD EPYC).", "Together these used 9.3 vCPU-hours."]}}